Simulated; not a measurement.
{"series": "Pairs of N on a site of O with a defect on a site of O in θ-Al2O3, at the charge 0", "what_changes": "the partner", "about": "These values are gathered from the members' own records, and the series may have further members that aren't given here. A pair of members is compared in the methods that have both. The methods disagree on it if two put it in opposite orders, each by more than any stated margin, and it's otherwise too close to tell if one is within that margin. Signs are counted likewise. A percentage is null where the mean size is within the margin. Agreement between methods doesn't show that they're right.", "quantities": [{"quantity": "the relaxation volume, in Å³", "methods_and_checks": ["Plane-wave PAW DFT, from supercells' stresses, with each method on its own lattice. Against measurements, and as a share of their mean size, HSE06 missed the volumes of 12 dopants in Si, Ge, GaAs and diamond by 20% on average, the pressure shifts of 16 levels in Si, Ge, GaAs and InP by 19%, and the traceless dipoles of 6 defects in Si and diamond by 26%, with every clear sign right. Most of those levels' shifts are largely the band's own. No other host was checked, and so no oxide or nitride."], "members": [{"member": "F on a site of O", "HSE06": 4.3, "DD-r²SCAN": 4.2, "r²SCAN": 4.2}, {"member": "N on a site of O", "HSE06": 3.7, "DD-r²SCAN": 3.8, "r²SCAN": 3.8}], "agreement": {"margin": 0.7, "all methods": {"on_each_member's_sign": {"agree": 2, "disagree": 0}, "on_each_pair's_order": {"agree": 0, "disagree": 0, "too_close_to_tell": 1}}, "DD-r²SCAN against HSE06": {"on_each_member's_sign": {"agree": 2, "disagree": 0}, "on_each_pair's_order": {"agree": 0, "disagree": 0, "too_close_to_tell": 1}, "mean_difference": 0.0, "mean_absolute_difference_as_percent_of_the_mean_size": 2.5, "mean_absolute_difference_in_changes_between_members_as_percent_of_their_mean_size": null}, "r²SCAN against HSE06": {"on_each_member's_sign": {"agree": 2, "disagree": 0}, "on_each_pair's_order": {"agree": 0, "disagree": 0, "too_close_to_tell": 1}, "mean_difference": 0.0, "mean_absolute_difference_as_percent_of_the_mean_size": 2.5, "mean_absolute_difference_in_changes_between_members_as_percent_of_their_mean_size": null}}}]}